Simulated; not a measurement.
{"material": "P4/nmm LaOF(100) on Imma SiB₃(110)", "family": "junctions of semiconductors and insulators", "design": {"substrate": "SiB3", "film": "LaOF", "fit": 1}, "method": "One abrupt interface between two stoichiometric slabs in vacuum, at 0 K, with the film strained to the substrate. Indices are on the axes of each space group's standard setting. Each crystal was relaxed beforehand in r²SCAN+rVV10 in VASP. The learned potential PET-MAD ranked its faces and endings, and with D3 chose the arrangement, and but for magnetic metals and some other magnets set the film's thinning and inner displacements and each slab's far face, which DFT holds as they are. r²SCAN+rVV10 in our DFT code (PAW, 480 eV, dipole correction) relaxed up to 6 Å on each side of the interface, and the same atoms of each slab alone, for up to three pairs of endings. The values are those of the pair with the highest work of separation less the cost of its two cuts, which is the potential's less what the bare slabs gain in DFT. Band edges are those of the unstrained bulk crystals in HSE06, plus any spin–orbit shift from r²SCAN in VASP, lined up by the atoms' potentials in each slab's middle, and followed to the interface along any field there.", "check_against_measurements": {"summary": "The valence offsets were compared with published measurements on 103 pairs, whatever face was measured, and the conduction offsets on 40, many of them derived from measured gaps. They were 0.91 and 0.93 eV off (root mean square). Half of the valence offsets were within 0.38 eV, but 19 missed by over 1 eV, and the worst by 3.9 eV. Sorted afterwards, those with a face that is said to be made neutral by a partly filled plane, or with a warning of a field, did no better than predicting no change, and those with a gap of over 6 eV were about 1.2 eV off. The work and the dipole are unchecked. About a fifth of the library was added after this comparison: most of its magnets, ordered alloys and semimetals, every crystal of over 24 atoms, and those with Pr, Nd or a noble gas.", "properties": {"valence offset": {"bar": "missed, with a mean error in a change of 0.92 eV, against a bar of 0.35 and 1.76 for predicting no change", "least_change_taken_as_resolved": "0.95 eV"}, "conduction offset": {"bar": "missed, with a mean error in a change of 0.70 eV, against a bar of 0.35 and 1.42 for predicting no change", "least_change_taken_as_resolved": "0.95 eV"}}}, "known_limit": "Our DFT code often warns that a k-mesh, which is shifted off Γ, lacks the crystal's symmetry. For 107 bulk crystals with that warning, the HSE06 gaps were within 0.1 eV of VASP's. Its effect on the slabs is untested.", "warnings": ["Only those faces of SiB₃ that have small cells were tried, so it may have one of lower energy.", "Nothing tests how far the two crystals would react in time, or whether this interface could be grown. Other faces, endings or oxygen contents can give very different values."], "caution": "Some of these results are doubtful; see the notes after them.", "substrate": {"formula": "SiB3", "space_group": "Imma", "lattice_lengths_A": [8.352, 12.542, 6.2], "face": "(110)", "cells_in_the_ending": 1, "outer_planes_before_relaxing": "B, SiB₂ at 0.4 Å, B₂ at 1.1 Å, Si₂B₂ at 1.6 Å", "on_the_relaxed_bare_face": "each element's outermost atom lies at a depth of 0.0 Å for B and 0.7 Å for Si", "hse06_gap_eV": 2.19, "r2scan_rvv10_gap_without_spin_orbit_coupling_eV": 1.53, "spin_orbit_coupling_included": false, "bare_ionisation_energy_eV": 5.45, "bare_electron_affinity_eV": 3.26}, "film": {"formula": "LaOF", "space_group": "P4/nmm", "lattice_lengths_A": [4.059, 4.059, 5.797], "face": "(100)", "cells_in_the_ending": 1, "outer_planes_before_relaxing": "LaOF, LaOF at 2.0 Å", "on_the_relaxed_bare_face": "each element's outermost atom lies at a depth of 0.0 Å for O, 0.1 Å for F and 0.1 Å for La", "note": "The lattice lengths are the unstrained crystal's, and the bare levels the strained film's.", "hse06_gap_eV": 6.39, "r2scan_rvv10_gap_without_spin_orbit_coupling_eV": 5.02, "spin_orbit_coupling_included": true, "bare_ionisation_energy_eV": 5.8, "bare_electron_affinity_eV": -0.6}, "fit": "4 cells of LaOF(100) on 2 of SiB₃(110), with [010] along [1-11], in 93.4 Å² and 332 atoms; the film is strained by +2.5% and −3.2% in the plane and +0.5% along its normal", "values": {"valence_offset_eV": -2.35, "conduction_offset_eV": 1.86, "work_of_separation_J_per_m2": 1.63, "shortest_distance_across_A": 1.39, "interface_dipole_eV": -2.0, "alignment": "straddling (type I), with the lower conduction edge in SiB₃ and the higher valence edge in SiB₃"}, "standard_errors": {}, "definitions": {"valence_offset_eV": "The film's valence edge less the substrate's.", "conduction_offset_eV": "The film's conduction edge less the substrate's.", "work_of_separation_J_per_m2": "The energy to part the interface into two relaxed slabs, with the film still strained.", "shortest_distance_across_A": "The shortest distance between an atom of the substrate and one of the film.", "interface_dipole_eV": "How far joining raises the film's levels against the substrate's, from where a common vacuum level puts them."}, "search": ["the learned potential PET-MAD, with D3's dispersion, relaxed 32 placings, and has a work of separation of 1.81 J/m² for this one", "SiB₃ ends, before relaxing and in one cell of its face, in B, SiB₂ at 0.4 Å, B₂ at 1.1 Å, Si₂B₂ at 1.6 Å", "LaOF ends, before relaxing and in one cell of its face, in LaOF, LaOF at 2.0 Å"], "other_endings": [], "bonding": "shortest distance across 1.39 Å (O–B, the film's atom first); contacts within 1.17 times their covalent radii and 0.7 Å of both atoms' shortest: O–B 3.2 per nm² at 1.39–1.44 Å, F–Si 1.1 per nm² at 1.82 Å, La–B 5.4 per nm² at 2.83–3.24 Å, La–Si 4.3 per nm² at 3.05–3.62 Å", "structure": {"cell_A": [[3.1, 7.534, 0.0], [-9.299, 7.534, 0.0], [0.0, 0.0, 56.0]], "symbols": "B B B Si B B Si B B Si B B Si B B B B B B Si B B Si B B Si B B Si B B B B B B Si B B Si B B Si B B Si B B B B B B Si B B Si B B Si B B Si B B B B B B Si B B Si B B Si B B Si B B B B B B Si B B Si B B Si B B Si B B B B B B Si B B Si B B Si B B Si B B B B B B Si B B Si B B Si B B Si B B B B B B Si B B Si B B Si B B Si B B B B B B Si B B Si B B Si B B Si B B B B B B Si B B Si B B Si B B Si B B B B B B Si B B Si B B Si B B Si B B B B B B Si B B Si B B Si B B Si B B B B B B Si B B Si B B Si B B Si B B B La O F La O F La O F La O F La O F La O F La O F La O F La O F La O F La O F La O F La O F La O F La O F La O F La O F La O F La O F La O F La O F La O F La O F La O F La O F La O F La O F La O F La O F La O F La O F La O F La O F La O F La O F La O F", "substrate_atoms": 224, "positions_from_the_learned_potential_A": [[-6.2, 9.46, 7.21], [-5.36, 8.09, 7.44], [-6.98, 8.06, 7.45], [0.01, 3.08, 7.78], [-4.73, 9.58, 8.04], [-7.66, 9.53, 8.07], [-6.58, 12.47, 8.66], [-6.18, 10.51, 8.58], [0.04, 7.03, 8.56], [0.41, 5.08, 8.75], [-4.71, 8.0, 9.03], [-7.59, 7.96, 9.06], [-6.15, 14.57, 9.5], [-5.2, 9.56, 9.78], [-7.15, 9.53, 9.8], [-6.15, 8.05, 10.09], [0.04, 4.18, 10.56], [-0.95, 2.71, 10.86], [0.98, 2.67, 10.89], [-6.19, 12.68, 11.07], [-1.38, 4.28, 11.58], [1.42, 4.22, 11.63], [0.41, 7.19, 11.93], [0.02, 5.19, 12.08], [-0.01, 1.8, 12.1], [2.72, 7.33, 12.21], [-4.52, 10.31, 12.57], [-7.91, 10.25, 12.61], [-6.22, 9.41, 13.16], [-0.96, 4.32, 13.29], [0.96, 4.29, 13.32], [-0.02, 2.83, 13.64], [-6.22, 14.01, 14.01], [-5.24, 12.55, 14.33], [-7.16, 12.52, 14.36], [-0.02, 7.42, 14.49], [-1.71, 6.59, 15.05], [1.68, 6.53, 15.08], [-0.39, 1.96, 15.44], [3.08, 7.5, 15.55], [-6.18, 11.65, 15.58], [-5.81, 9.66, 15.69], [-1.68, 5.09, 16.05], [1.71, 5.03, 16.08], [0.02, 4.2, 16.64], [-2.14, 6.64, 16.77], [2.14, 6.6, 16.79], [-6.18, 12.68, 17.12], [-6.18, 8.79, 17.48], [-0.96, 7.33, 17.81], [0.96, 7.3, 17.83], [0.02, 2.2, 17.96], [-7.59, 8.9, 18.52], [-4.78, 8.85, 18.56], [-5.81, 11.81, 18.91], [-6.18, 9.81, 19.03], [-0.02, 6.43, 19.05], [-0.39, 4.44, 19.17], [-1.42, 7.4, 19.52], [1.39, 7.35, 19.56], [-6.22, 14.04, 20.11], [-7.16, 8.95, 20.25], [-5.24, 8.92, 20.27], [-0.02, 7.46, 20.59], [-0.02, 3.57, 20.96], [-8.34, 9.64, 21.29], [-4.06, 9.61, 21.31], [-6.22, 12.05, 21.44], [1.39, 3.68, 22.0], [-1.42, 3.63, 22.03], [-0.39, 6.59, 22.39], [-0.02, 4.6, 22.5], [0.02, 1.21, 22.53], [-2.71, 6.76, 22.64], [-7.88, 9.72, 23.0], [-4.49, 9.66, 23.03], [-6.18, 8.82, 23.59], [0.96, 3.73, 23.72], [-0.96, 3.7, 23.74], [0.02, 2.24, 24.07], [-6.18, 13.42, 24.44], [-7.16, 11.96, 24.76], [-5.24, 11.93, 24.78], [0.02, 6.83, 24.92], [1.71, 6.0, 25.47], [-1.68, 5.93, 25.5], [0.39, 1.38, 25.88], [-6.19, 14.44, 25.99], [-6.22, 11.06, 26.0], [-6.6, 9.07, 26.16], [1.68, 4.49, 26.45], [-1.72, 4.43, 26.51], [0.0, 3.57, 27.02], [2.13, 6.02, 27.22], [-2.12, 6.0, 27.21], [-6.23, 12.04, 27.54], [-6.25, 8.23, 27.99], [0.96, 6.7, 28.3], [-0.95, 6.68, 28.28], [-0.05, 1.64, 28.58], [-4.84, 8.26, 29.04], [-7.65, 8.21, 29.09], [-6.58, 11.17, 29.37], [-6.24, 9.16, 29.59], [-0.01, 5.79, 29.53], [0.38, 3.77, 29.41], [1.41, 6.77, 30.05], [-1.45, 6.71, 29.96], [-6.17, 13.24, 30.38], [-5.3, 8.22, 30.84], [-7.06, 8.09, 30.71], [-0.1, 6.78, 31.09], [0.0, 9.46, 7.21], [0.84, 8.09, 7.44], [-0.78, 8.06, 7.45], [-3.09, 10.61, 7.78], [-1.63, 2.04, 8.04], [-1.46, 9.53, 8.07], [-3.48, 4.94, 8.66], [-3.08, 2.97, 8.58], [-6.16, 7.03, 8.56], [-5.79, 5.08, 8.75], [1.49, 8.0, 9.03], [-1.39, 7.96, 9.06], [-3.05, 7.03, 9.5], [-2.1, 2.02, 9.78], [-0.95, 9.53, 9.8], [0.05, 8.05, 10.09], [-3.06, 11.72, 10.56], [-4.05, 10.24, 10.86], [-2.12, 10.2, 10.89], [-3.09, 5.14, 11.07], [-4.48, 11.81, 11.58], [-4.78, 4.22, 11.63], [-5.79, 7.19, 11.93], [-6.18, 5.19, 12.08], [-3.11, 9.33, 12.1], [-3.48, 7.33, 12.21], [-1.42, 2.77, 12.57], [-1.71, 10.25, 12.61], [-0.02, 9.41, 13.16], [-4.06, 11.86, 13.29], [-5.24, 4.29, 13.32], [-3.12, 10.37, 13.64], [-3.12, 6.47, 14.01], [-2.14, 5.02, 14.33], [-4.06, 4.98, 14.36], [-6.22, 7.42, 14.49], [-7.91, 6.59, 15.05], [-4.52, 6.53, 15.08], [-3.49, 9.49, 15.44], [-3.12, 7.5, 15.55], [-3.08, 4.12, 15.58], [0.39, 9.66, 15.69], [-4.78, 12.62, 16.05], [-4.49, 5.03, 16.08], [-3.08, 11.73, 16.64], [-5.24, 14.17, 16.77], [-4.06, 6.6, 16.79], [-3.08, 5.15, 17.12], [0.02, 8.79, 17.48], [-7.16, 7.33, 17.81], [-5.24, 7.3, 17.83], [-3.08, 9.74, 17.96], [-1.39, 8.9, 18.52], [1.42, 8.85, 18.56], [-2.71, 4.27, 18.91], [0.02, 9.81, 19.03], [-6.22, 6.43, 19.05], [-3.49, 11.98, 19.17], [-7.62, 7.4, 19.52], [-4.81, 7.35, 19.56], [-3.12, 6.51, 20.11], [-0.96, 8.95, 20.25], [0.96, 8.92, 20.27], [-6.22, 7.46, 20.59], [-3.12, 11.1, 20.96], [-2.14, 9.64, 21.29], [-0.96, 2.08, 21.31], [-3.12, 4.52, 21.44], [-1.71, 11.22, 22.0], [-4.52, 11.16, 22.03], [-6.59, 6.59, 22.39], [-3.12, 12.13, 22.5], [-3.08, 8.75, 22.53], [-5.81, 14.29, 22.64], [-1.68, 9.72, 23.0], [-1.39, 2.13, 23.03], [0.02, 8.82, 23.59], [-2.14, 11.27, 23.72], [-4.06, 11.23, 23.74], [-3.08, 9.78, 24.07], [-3.08, 5.88, 24.44], [-4.06, 4.43, 24.76], [-2.14, 4.39, 24.78], [-6.18, 6.83, 24.92], [-4.49, 6.0, 25.47], [-4.79, 13.47, 25.51], [-2.71, 8.91, 25.87], [-3.08, 6.91, 25.98], [-3.12, 3.52, 25.99], [-0.39, 9.05, 26.13], [-4.53, 4.51, 26.44], [-4.82, 11.97, 26.49], [-3.11, 11.12, 26.99], [-4.1, 6.06, 27.18], [-5.25, 13.53, 27.22], [-3.15, 4.54, 27.53], [-0.02, 8.17, 27.93], [-5.29, 6.75, 28.23], [-7.19, 6.7, 28.24], [-3.17, 9.13, 28.45], [1.37, 8.27, 29.04], [-1.47, 8.22, 28.99], [-3.6, 3.54, 29.28], [-0.07, 9.16, 29.45], [-6.22, 5.76, 29.38], [-2.81, 11.28, 29.39], [-4.79, 6.69, 29.9], [-7.62, 6.66, 29.95], [-3.09, 5.65, 29.79], [0.73, 8.27, 30.67], [-0.97, 8.28, 30.67], [-6.22, 6.51, 31.02], [-4.02, 6.34, 48.71], [-4.31, 8.64, 48.79], [-1.74, 7.67, 48.71], [-0.16, 7.21, 46.85], [-5.18, 6.76, 46.79], [-2.5, 5.86, 46.77], [-4.06, 6.35, 44.7], [-4.45, 8.68, 44.74], [-1.74, 7.68, 44.74], [-0.19, 7.21, 42.69], [-5.23, 6.78, 42.69], [-2.51, 5.88, 42.69], [-4.06, 6.37, 40.65], [-4.45, 8.69, 40.65], [-1.75, 7.7, 40.65], [-0.19, 7.21, 38.61], [-5.23, 6.78, 38.61], [-2.51, 5.88, 38.61], [-4.06, 6.38, 36.61], [-4.44, 8.76, 36.52], [-1.79, 7.67, 36.63], [-0.29, 7.2, 34.63], [-5.14, 6.85, 34.52], [-2.49, 5.77, 34.67], [-3.83, 6.39, 32.67], [-4.55, 8.69, 31.97], [-2.45, 8.12, 33.6], [-2.47, 10.11, 48.71], [-5.86, 4.87, 48.79], [-3.29, 3.91, 48.71], [-1.71, 3.44, 46.85], [-3.63, 10.52, 46.79], [-0.95, 9.63, 46.77], [-2.51, 10.12, 44.7], [-6.0, 4.92, 44.74], [-3.29, 3.92, 44.74], [-1.74, 3.44, 42.69], [-3.68, 10.54, 42.69], [-0.96, 9.65, 42.69], [-2.51, 10.14, 40.65], [-6.0, 4.92, 40.65], [-3.3, 3.93, 40.65], [-1.74, 3.44, 38.61], [-3.68, 10.54, 38.61], [-0.96, 9.65, 38.61], [-2.51, 10.14, 36.57], [-6.02, 4.93, 36.49], [-3.32, 3.99, 36.68], [-1.81, 3.37, 34.6], [-3.64, 10.61, 34.25], [-0.79, 9.61, 34.88], [-2.53, 10.14, 32.27], [-6.12, 5.71, 32.21], [-3.85, 4.01, 33.07], [-0.15, 0.69, 48.71], [-0.44, 2.99, 48.79], [-7.16, 9.56, 48.71], [-5.59, 9.09, 46.85], [-1.31, 1.11, 46.79], [-7.93, 7.75, 46.77], [-0.19, 0.7, 44.7], [-0.57, 3.03, 44.74], [-7.16, 9.57, 44.74], [-5.61, 9.1, 42.69], [-1.35, 1.13, 42.69], [-7.93, 7.76, 42.69], [-0.19, 0.72, 40.65], [-0.58, 3.04, 40.65], [-7.17, 9.58, 40.65], [-5.61, 9.1, 38.61], [-1.35, 1.13, 38.61], [-7.93, 7.76, 38.61], [-0.2, 0.65, 36.57], [-0.58, 2.96, 36.56], [-7.14, 9.55, 36.47], [-5.56, 9.17, 34.49], [1.76, 8.47, 34.39], [-7.99, 7.65, 34.49], [-0.14, 0.92, 32.43], [-0.71, 3.04, 32.62], [-7.44, 9.74, 33.09], [1.4, 4.45, 48.71], [1.11, 6.75, 48.79], [-5.61, 13.32, 48.71], [-4.04, 12.86, 46.85], [0.24, 4.87, 46.79], [-6.38, 11.51, 46.77], [1.36, 4.47, 44.7], [0.98, 6.8, 44.74], [-5.62, 13.33, 44.74], [-4.06, 12.86, 42.69], [0.2, 4.89, 42.69], [-6.38, 11.53, 42.69], [1.36, 4.48, 40.65], [0.97, 6.81, 40.65], [-5.62, 13.35, 40.65], [-4.06, 12.86, 38.61], [0.2, 4.89, 38.61], [-6.38, 11.53, 38.61], [1.37, 4.44, 36.59], [0.98, 6.79, 36.59], [-5.59, 13.33, 36.57], [-4.04, 12.94, 34.49], [0.22, 4.85, 34.62], [-6.3, 11.68, 34.5], [1.08, 4.37, 32.53], [-0.15, 6.32, 32.41], [-6.03, 13.28, 32.2]], "relaxed_positions_A": [[-6.2, 9.46, 7.21], [-5.36, 8.09, 7.44], [-6.98, 8.06, 7.45], [0.01, 3.08, 7.78], [-4.73, 9.58, 8.04], [-7.66, 9.53, 8.07], [-6.58, 12.47, 8.66], [-6.18, 10.51, 8.58], [0.04, 7.03, 8.56], [0.41, 5.08, 8.75], [-4.71, 8.0, 9.03], [-7.59, 7.96, 9.06], [-6.15, 14.57, 9.5], [-5.2, 9.56, 9.78], [-7.15, 9.53, 9.8], [-6.15, 8.05, 10.09], [0.04, 4.18, 10.56], [-0.95, 2.71, 10.86], [0.98, 2.67, 10.89], [-6.19, 12.68, 11.07], [-1.38, 4.28, 11.58], [1.42, 4.22, 11.63], [0.41, 7.19, 11.93], [0.02, 5.19, 12.08], [-0.01, 1.8, 12.1], [2.72, 7.33, 12.21], [-4.52, 10.31, 12.57], [-7.91, 10.25, 12.61], [-6.22, 9.41, 13.16], [-0.96, 4.32, 13.29], [0.96, 4.29, 13.32], [-0.02, 2.83, 13.64], [-6.22, 14.01, 14.01], [-5.24, 12.55, 14.33], [-7.16, 12.52, 14.36], [-0.02, 7.42, 14.49], [-1.71, 6.59, 15.05], [1.68, 6.53, 15.08], [-0.39, 1.96, 15.44], [3.08, 7.5, 15.55], [-6.18, 11.65, 15.58], [-5.81, 9.66, 15.69], [-1.68, 5.09, 16.05], [1.71, 5.03, 16.08], [0.02, 4.2, 16.64], [-2.14, 6.64, 16.77], [2.14, 6.6, 16.79], [-6.18, 12.68, 17.12], [-6.18, 8.79, 17.48], [-0.96, 7.33, 17.81], [0.96, 7.3, 17.83], [0.02, 2.2, 17.96], [-7.59, 8.9, 18.52], [-4.78, 8.85, 18.56], [-5.81, 11.81, 18.91], [-6.18, 9.81, 19.03], [-0.02, 6.43, 19.05], [-0.39, 4.44, 19.17], [-1.42, 7.4, 19.52], [1.39, 7.35, 19.56], [-6.22, 14.04, 20.11], [-7.16, 8.95, 20.25], [-5.24, 8.92, 20.27], [-0.02, 7.46, 20.59], [-0.02, 3.57, 20.96], [-8.34, 9.64, 21.29], [-4.06, 9.61, 21.31], [-6.22, 12.05, 21.44], [1.39, 3.68, 22.0], [-1.42, 3.63, 22.03], [-0.39, 6.59, 22.39], [-0.02, 4.6, 22.5], [0.02, 1.21, 22.53], [-2.71, 6.76, 22.64], [-7.88, 9.72, 23.0], [-4.49, 9.66, 23.03], [-6.18, 8.82, 23.59], [0.96, 3.73, 23.72], [-0.96, 3.7, 23.74], [0.02, 2.24, 24.07], [-6.18, 13.42, 24.44], [-7.16, 11.96, 24.76], [-5.24, 11.93, 24.78], [0.02, 6.83, 24.92], [1.71, 6.0, 25.47], [-1.68, 5.94, 25.52], [0.36, 1.39, 25.89], [-6.19, 14.46, 25.99], [-6.22, 11.06, 26.0], [-6.62, 9.07, 26.19], [1.68, 4.49, 26.45], [-1.72, 4.42, 26.53], [0.01, 3.56, 27.04], [2.14, 6.02, 27.21], [-2.13, 6.0, 27.22], [-6.23, 12.04, 27.54], [-6.25, 8.22, 28.03], [0.96, 6.7, 28.28], [-0.93, 6.68, 28.28], [-0.01, 1.66, 28.65], [-4.84, 8.24, 29.09], [-7.63, 8.22, 29.17], [-6.55, 11.15, 29.37], [-6.22, 9.15, 29.65], [0.01, 5.75, 29.51], [0.39, 3.76, 29.44], [1.45, 6.74, 30.01], [-1.44, 6.69, 29.98], [-6.15, 13.21, 30.39], [-5.3, 8.15, 30.88], [-7.07, 8.16, 30.91], [-0.04, 6.7, 31.06], [0.0, 9.46, 7.21], [0.84, 8.09, 7.44], [-0.78, 8.06, 7.45], [-3.09, 10.61, 7.78], [-1.63, 2.04, 8.04], [-1.46, 9.53, 8.07], [-3.48, 4.94, 8.66], [-3.08, 2.97, 8.58], [-6.16, 7.03, 8.56], [-5.79, 5.08, 8.75], [1.49, 8.0, 9.03], [-1.39, 7.96, 9.06], [-3.05, 7.03, 9.5], [-2.1, 2.02, 9.78], [-0.95, 9.53, 9.8], [0.05, 8.05, 10.09], [-3.06, 11.72, 10.56], [-4.05, 10.24, 10.86], [-2.12, 10.2, 10.89], [-3.09, 5.14, 11.07], [-4.48, 11.81, 11.58], [-4.78, 4.22, 11.63], [-5.79, 7.19, 11.93], [-6.18, 5.19, 12.08], [-3.11, 9.33, 12.1], [-3.48, 7.33, 12.21], [-1.42, 2.77, 12.57], [-1.71, 10.25, 12.61], [-0.02, 9.41, 13.16], [-4.06, 11.86, 13.29], [-5.24, 4.29, 13.32], [-3.12, 10.37, 13.64], [-3.12, 6.47, 14.01], [-2.14, 5.02, 14.33], [-4.06, 4.98, 14.36], [-6.22, 7.42, 14.49], [-7.91, 6.59, 15.05], [-4.52, 6.53, 15.08], [-3.49, 9.49, 15.44], [-3.12, 7.5, 15.55], [-3.08, 4.12, 15.58], [0.39, 9.66, 15.69], [-4.78, 12.62, 16.05], [-4.49, 5.03, 16.08], [-3.08, 11.73, 16.64], [-5.24, 14.17, 16.77], [-4.06, 6.6, 16.79], [-3.08, 5.15, 17.12], [0.02, 8.79, 17.48], [-7.16, 7.33, 17.81], [-5.24, 7.3, 17.83], [-3.08, 9.74, 17.96], [-1.39, 8.9, 18.52], [1.42, 8.85, 18.56], [-2.71, 4.27, 18.91], [0.02, 9.81, 19.03], [-6.22, 6.43, 19.05], [-3.49, 11.98, 19.17], [-7.62, 7.4, 19.52], [-4.81, 7.35, 19.56], [-3.12, 6.51, 20.11], [-0.96, 8.95, 20.25], [0.96, 8.92, 20.27], [-6.22, 7.46, 20.59], [-3.12, 11.1, 20.96], [-2.14, 9.64, 21.29], [-0.96, 2.08, 21.31], [-3.12, 4.52, 21.44], [-1.71, 11.22, 22.0], [-4.52, 11.16, 22.03], [-6.59, 6.59, 22.39], [-3.12, 12.13, 22.5], [-3.08, 8.75, 22.53], [-5.81, 14.29, 22.64], [-1.68, 9.72, 23.0], [-1.39, 2.13, 23.03], [0.02, 8.82, 23.59], [-2.14, 11.27, 23.72], [-4.06, 11.23, 23.74], [-3.08, 9.78, 24.07], [-3.08, 5.88, 24.44], [-4.06, 4.43, 24.76], [-2.14, 4.39, 24.78], [-6.18, 6.83, 24.92], [-4.49, 6.0, 25.47], [-4.79, 13.48, 25.52], [-2.74, 8.92, 25.88], [-3.09, 6.92, 25.99], [-3.13, 3.52, 26.0], [-0.41, 9.06, 26.13], [-4.54, 4.5, 26.45], [-4.82, 11.97, 26.51], [-3.12, 11.11, 27.03], [-4.11, 6.06, 27.18], [-5.26, 13.55, 27.23], [-3.16, 4.55, 27.55], [-0.01, 8.17, 27.91], [-5.3, 6.74, 28.24], [-7.21, 6.71, 28.29], [-3.18, 9.16, 28.53], [1.4, 8.28, 29.0], [-1.47, 8.22, 29.0], [-3.59, 3.54, 29.35], [-0.05, 9.16, 29.42], [-6.24, 5.76, 29.41], [-2.82, 11.29, 29.44], [-4.79, 6.67, 29.93], [-7.62, 6.68, 30.02], [-3.09, 5.66, 29.75], [0.7, 8.2, 30.61], [-0.9, 8.22, 30.68], [-6.22, 6.5, 31.05], [-4.03, 6.16, 48.67], [-4.32, 8.45, 48.75], [-1.75, 7.49, 48.67], [-0.17, 7.03, 46.81], [-5.19, 6.57, 46.75], [-2.51, 5.68, 46.72], [-4.07, 6.17, 44.66], [-4.45, 8.5, 44.7], [-1.75, 7.5, 44.7], [-0.19, 7.03, 42.65], [-5.23, 6.59, 42.65], [-2.51, 5.7, 42.65], [-4.07, 6.19, 40.61], [-4.46, 8.51, 40.61], [-1.75, 7.52, 40.61], [-0.19, 7.03, 38.57], [-5.23, 6.59, 38.57], [-2.51, 5.7, 38.57], [-4.05, 6.2, 36.56], [-4.48, 8.59, 36.47], [-1.8, 7.5, 36.61], [-0.28, 7.03, 34.6], [-5.13, 6.7, 34.49], [-2.49, 5.6, 34.65], [-3.85, 6.23, 32.65], [-4.52, 8.58, 32.01], [-2.34, 7.89, 33.47], [-2.48, 9.92, 48.67], [-5.87, 4.69, 48.75], [-3.3, 3.72, 48.67], [-1.72, 3.26, 46.81], [-3.64, 10.34, 46.75], [-0.96, 9.45, 46.72], [-2.52, 9.93, 44.66], [-6.0, 4.73, 44.7], [-3.3, 3.73, 44.7], [-1.74, 3.26, 42.65], [-3.68, 10.36, 42.65], [-0.96, 9.46, 42.65], [-2.52, 9.95, 40.61], [-6.01, 4.74, 40.61], [-3.3, 3.75, 40.61], [-1.74, 3.26, 38.57], [-3.68, 10.36, 38.57], [-0.96, 9.46, 38.57], [-2.53, 9.95, 36.51], [-6.01, 4.75, 36.45], [-3.33, 3.81, 36.64], [-1.82, 3.2, 34.55], [-3.67, 10.41, 34.25], [-0.82, 9.45, 34.83], [-2.55, 9.97, 32.3], [-6.13, 5.65, 32.19], [-3.89, 3.88, 33.09], [-0.15, 0.51, 48.67], [-0.44, 2.8, 48.75], [-7.17, 9.38, 48.67], [-5.59, 8.91, 46.81], [-1.31, 0.92, 46.75], [-7.93, 7.56, 46.72], [-0.19, 0.52, 44.66], [-0.58, 2.85, 44.7], [-7.17, 9.39, 44.7], [-5.62, 8.91, 42.65], [-1.36, 0.94, 42.65], [-7.94, 7.58, 42.65], [-0.19, 0.54, 40.61], [-0.58, 2.86, 40.61], [-7.18, 9.4, 40.61], [-5.62, 8.91, 38.57], [-1.36, 0.94, 38.57], [-7.94, 7.58, 38.57], [-0.19, 0.48, 36.52], [-0.59, 2.79, 36.54], [-7.13, 9.35, 36.53], [-5.67, 8.99, 34.43], [1.72, 8.33, 34.42], [-8.02, 7.36, 34.48], [-0.14, 0.74, 32.44], [-0.79, 2.87, 32.52], [-7.95, 9.71, 33.94], [1.4, 4.27, 48.67], [1.11, 6.57, 48.75], [-5.62, 13.14, 48.67], [-4.04, 12.68, 46.81], [0.24, 4.69, 46.75], [-6.38, 11.33, 46.72], [1.36, 4.28, 44.66], [0.97, 6.62, 44.7], [-5.62, 13.15, 44.7], [-4.07, 12.68, 42.65], [0.19, 4.71, 42.65], [-6.39, 11.35, 42.65], [1.36, 4.3, 40.61], [0.97, 6.63, 40.61], [-5.63, 13.17, 40.61], [-4.07, 12.68, 38.57], [0.19, 4.71, 38.57], [-6.39, 11.35, 38.57], [1.36, 4.24, 36.52], [0.98, 6.6, 36.57], [-5.59, 13.13, 36.54], [-4.03, 12.75, 34.43], [0.17, 4.7, 34.59], [-6.26, 11.54, 34.41], [1.1, 4.11, 32.56], [0.04, 6.2, 32.36], [-6.1, 13.16, 32.21]], "largest_force_eV_per_A": 0.067}, "notes_on_the_results": {"warnings": ["Alone, the slab of SiB₃ has states deep in its gap, as a face that isn't fully reconstructed does. Its bare levels, the dipole and the work may therefore be far from a real surface's, and so may the line-up where the crystals hardly bond.", "The joined cell has rearranged, moving an atom of F in LaOF by 1.7 Å, and another search could end elsewhere."]}, "run_times": ["structure search with the learned potential PET-MAD and D3 (332 atoms): 1,477 s on 16 vCPUs (AMD EPYC).", "r²SCAN+rVV10 potentials and edges of a bulk crystal in our DFT code, 2 runs (6 to 32 atoms): 4 to 14 s each on 16 vCPUs (AMD EPYC).", "HSE06 band edges of a bulk crystal in our DFT code, 2 runs (6 to 32 atoms): 8 to 16 s each on 16 vCPUs (AMD EPYC, Intel Xeon).", "r²SCAN+rVV10 relaxation of a slab in our DFT code, 3 runs (108 to 332 atoms): 156 to 2,687 s each on 16 vCPUs (AMD EPYC).", "r²SCAN+rVV10 single point of a slab in our DFT code, 3 runs (108 to 332 atoms): 79 to 345 s each on 16 vCPUs (AMD EPYC, Intel Xeon)."]}